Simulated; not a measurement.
{"material": "Fm-3m Au(100) on Fm-3m CrN(100)", "family": "metals on semiconductors and insulators", "design": {"substrate": "CrN", "film": "Au", "fit": 1}, "method": "One abrupt interface between two stoichiometric slabs in vacuum, at 0 K, with the film strained to the substrate. Indices are on the axes of each space group's standard setting. Each crystal was relaxed beforehand in r²SCAN+rVV10 in VASP. The learned potential PET-MAD ranked its faces and endings, and with D3 chose the arrangement, and but for magnetic metals and some other magnets set the film's thinning and inner displacements and each slab's far face, which DFT holds as they are. r²SCAN+rVV10 in our DFT code (PAW, 480 eV, dipole correction) relaxed up to 6 Å on each side of the interface, and the same atoms of each slab alone, for up to three pairs of endings. The values are those of the pair with the highest work of separation less the cost of its two cuts, which is the potential's less what the bare slabs gain in DFT. Band edges are those of the unstrained bulk crystals in HSE06, plus any spin–orbit shift from r²SCAN in VASP, lined up by the atoms' potentials in each slab's middle, and followed to the interface along any field there.", "check_against_measurements": {"summary": "The barriers were compared with published measurements on 249 pairs, whatever face was measured and with a pair's two barriers related by its measured gap, and were 0.45 eV off for electrons and 0.53 for holes (root mean square), with the largest misses on wide gaps. Their differences between two substrates under one metal beat predicting none, though for electrons only narrowly without the gaps of over 5 eV, but those between two metals on one substrate didn't: they were 0.44 eV off against 0.38, though 70% of those measured at 0.2 eV or more had the right sign. The works were compared with those of 62 pairs, mostly from liquid drops on ceramics or glass and then raised by 28% (the median by which the solid metals' calculated surface energies exceed their liquids' measured surface tensions), and were 0.76 J/m² too high on average, most of all on nitrides, SiC and diamond, and their differences were worse than predicting none (1.04 against 0.54 J/m²). The dipole is unchecked. Where two metals' barriers were calculated to differ by 0.65 eV or more, the measured difference was typically a third of that, so a ranking of metals is the calculation's, and may not hold in real contacts. The 25 electron barriers that were calculated at 0.6 eV or less, with 1.5 eV or more for holes, were 0.5 eV too low on average. About a fifth of the library was added after this comparison: most of its magnets, ordered alloys and semimetals, every crystal of over 24 atoms, and those with Pr, Nd or a noble gas. Eleven electron barriers with those metals, seven of them Cr's, were then 0.77 eV off, or 0.43 without Cr on BN, which was 2.2 eV too low. Three more were stopped unfinished.", "properties": {"electron barrier": {"bar": "missed, with an error in a change of substrate of 0.63 eV, against a bar of 0.40 and 1.31 for predicting no change", "least_change_taken_as_resolved": "0.65 eV"}, "hole barrier": {"bar": "missed, with an error in a change of substrate of 0.80 eV, against a bar of 0.40 and 1.71 for predicting no change", "least_change_taken_as_resolved": "0.8 eV"}}, "failed": {"a barrier's change between two metals on one substrate": "an error of 0.44 eV, against a bar of 0.40 and 0.38 for predicting no change", "work of separation": "an error in a change of 1.04 J/m², against a bar of 0.45 and 0.54 for predicting no change"}}, "warnings": ["Real CrN has another antiferromagnetic order than this one.", "HSE06 can miss a magnet's gap by over 1 eV. It makes those of iron(III)'s and chromium(III)'s oxides too wide, and those of manganese(II)'s compounds too narrow.", "Nothing tests how far the two crystals would react in time, or whether this interface could be grown. Other faces, endings or oxygen contents can give very different values."], "caution": "Some of these results are doubtful; see the notes after them.", "substrate": {"formula": "CrN", "space_group": "Fm-3m", "lattice_lengths_A": [4.15, 4.15, 4.15], "face": "(100)", "cells_in_the_ending": 1, "outer_planes_before_relaxing": "Cr₂N₂, Cr₂N₂ at 2.1 Å", "on_the_relaxed_bare_face": "each element's outermost atom lies at a depth of 0.0 Å for N and 0.1 Å for Cr", "space_group_note": "The group is that without the spins. The cell was relaxed in a magnetic order of lower symmetry.", "hse06_gap_eV": 1.62, "r2scan_rvv10_gap_without_spin_orbit_coupling_eV": 0.29, "spin_orbit_coupling_included": false, "bare_ionisation_energy_eV": 4.9, "bare_electron_affinity_eV": 3.29}, "film": {"formula": "Au", "space_group": "Fm-3m", "lattice_lengths_A": [4.112, 4.112, 4.112], "face": "(100)", "cells_in_the_ending": 1, "outer_planes_before_relaxing": "Au, Au at 2.1 Å", "note": "The lattice lengths are the unstrained crystal's, and the bare levels the strained film's.", "bare_work_function_eV": 5.11}, "fit": "2 cells of Au(100) on 1 of CrN(100), with [011] along [011], in 17.2 Å² and 56 atoms; the film is strained by +2.7% and −0.9% in the plane and −1.7% along its normal", "values": {"electron_barrier_eV": 0.51, "hole_barrier_eV": 1.11, "work_of_separation_J_per_m2": 1.74, "shortest_distance_across_A": 2.41, "interface_dipole_eV": 1.32}, "standard_errors": {}, "definitions": {"electron_barrier_eV": "The substrate's conduction edge less the Fermi level.", "hole_barrier_eV": "The Fermi level less the substrate's valence edge.", "work_of_separation_J_per_m2": "The energy to part the interface into two relaxed slabs, with the film still strained.", "shortest_distance_across_A": "The shortest distance between an atom of the substrate and one of the film.", "interface_dipole_eV": "How far joining raises the film's levels against the substrate's, from where a common vacuum level puts them."}, "search": ["the learned potential PET-MAD, with D3's dispersion, relaxed 32 placings, and has a work of separation of 1.37 J/m² for this one", "CrN ends, before relaxing and in one cell of its face, in Cr₂N₂, Cr₂N₂ at 2.1 Å", "the potential has no spin, and was given Al in place of Cr", "in the search, magnetic CrN kept its bulk's structure throughout"], "other_endings": [], "bonding": "shortest distance across 2.41 Å (Au–N, the film's atom first); contacts within 1.17 times their covalent radii and 0.7 Å of both atoms' shortest: Au–N 11.6 per nm² at 2.41 Å, Au–Cr 23.2 per nm² at 2.98–3.06 Å", "magnetism": ["bulk CrN is antiferromagnetic, with 2.8 µB on Cr, which came lowest from 3 collinear starts in VASP's r²SCAN before it was relaxed, by 23 meV for each magnetic atom; longer and non-collinear orders weren't tried, and the real crystal's may differ", "in our DFT code's spheres, which differ from VASP's, its magnetic atoms nearest the interface have 2.4 µB on Cr, against 2.3 µB on Cr at the bare face; inside the slab they have 2.4 µB on Cr", "CrN's cells are counted as magnetic ones, and its slab's moments needn't cancel", "with spins started as in the bulk, the joined cell has 0.0 µB, and its parts 0.0"], "moments_of_the_structures_atoms_bohr_magnetons": [2.42, -0.0, -2.42, 0.0, 2.35, 0.04, -2.35, -0.04, 2.37, -0.0, -2.37, 0.0, 2.36, -0.0, -2.36, 0.0, 2.36, 0.0, -2.36, -0.0, 2.36, 0.0, -2.36, -0.0, 2.36, 0.0, -2.36, -0.0, 2.35, 0.0, -2.35, -0.0, 2.36, -0.0, -2.36, 0.0, 2.33, -0.02, -2.33, 0.02, 2.38, -0.01, -2.38, 0.01, -0.0, -0.0, -0.0, -0.0, -0.0, 0.01, 0.0, 0.0, 0.0, 0.0, 0.0, -0.01], "structure": {"cell_A": [[2.985, 0.0, 0.0], [0.0, 5.765, 0.0], [0.0, 0.0, 48.0]], "symbols": "Cr N Cr N Cr N Cr N Cr N Cr N Cr N Cr N Cr N Cr N Cr N Cr N Cr N Cr N Cr N Cr N Cr N Cr N Cr N Cr N Cr N Cr N Au Au Au Au Au Au Au Au Au Au Au Au", "substrate_atoms": 44, "positions_from_the_learned_potential_A": [[2.99, 1.84, 7.38], [1.49, 3.28, 7.38], [2.99, 4.72, 7.38], [1.49, 0.4, 7.38], [1.49, 3.38, 9.46], [2.99, 4.83, 9.46], [1.49, 0.5, 9.46], [2.99, 1.94, 9.46], [2.99, 4.93, 11.53], [1.49, 0.61, 11.53], [2.99, 2.05, 11.53], [1.49, 3.49, 11.53], [1.49, 0.71, 13.6], [2.99, 2.15, 13.6], [1.49, 3.59, 13.6], [2.99, 5.03, 13.6], [2.99, 2.26, 15.67], [1.49, 3.7, 15.67], [2.99, 5.14, 15.67], [1.49, 0.82, 15.67], [1.49, 3.8, 17.74], [2.99, 5.24, 17.74], [1.49, 0.92, 17.74], [2.99, 2.36, 17.74], [2.99, 5.35, 19.82], [1.49, 1.02, 19.82], [2.99, 2.47, 19.82], [1.49, 3.91, 19.82], [1.49, 1.13, 21.89], [2.99, 2.57, 21.89], [1.49, 4.01, 21.89], [2.99, 5.45, 21.89], [2.99, 2.67, 23.96], [1.49, 4.12, 23.96], [2.99, 5.56, 23.96], [1.49, 1.23, 23.96], [1.49, 4.22, 26.03], [2.99, 5.66, 26.03], [1.49, 1.34, 26.03], [2.99, 2.78, 26.03], [0.0, 0.0, 28.11], [1.49, 1.44, 28.11], [0.0, 2.88, 28.11], [1.49, 4.32, 28.11], [0.27, 2.79, 40.62], [1.76, 4.23, 38.62], [0.27, 2.79, 36.58], [1.77, 4.23, 34.55], [0.3, 2.78, 32.53], [1.88, 4.21, 30.51], [0.27, 5.67, 40.62], [1.76, 1.34, 38.62], [0.27, 5.68, 36.58], [1.77, 1.35, 34.55], [0.31, 5.67, 32.53], [1.88, 1.32, 30.51]], "relaxed_positions_A": [[2.99, 1.84, 7.38], [1.49, 3.28, 7.38], [2.99, 4.72, 7.38], [1.49, 0.4, 7.38], [1.49, 3.38, 9.46], [2.99, 4.83, 9.46], [1.49, 0.5, 9.46], [2.99, 1.94, 9.46], [2.99, 4.93, 11.53], [1.49, 0.61, 11.53], [2.99, 2.05, 11.53], [1.49, 3.49, 11.53], [1.49, 0.71, 13.6], [2.99, 2.15, 13.6], [1.49, 3.59, 13.6], [2.99, 5.03, 13.6], [2.99, 2.26, 15.67], [1.49, 3.7, 15.67], [2.99, 5.14, 15.67], [1.49, 0.82, 15.67], [1.49, 3.8, 17.74], [2.99, 5.24, 17.74], [1.49, 0.92, 17.74], [2.99, 2.36, 17.74], [2.99, 5.35, 19.82], [1.49, 1.02, 19.82], [2.99, 2.47, 19.82], [1.49, 3.91, 19.82], [1.49, 1.13, 21.89], [2.99, 2.57, 21.89], [1.49, 4.01, 21.89], [2.99, 5.45, 21.89], [2.99, 2.67, 23.96], [1.5, 4.11, 23.95], [2.99, 5.55, 23.96], [1.5, 1.23, 23.95], [1.51, 4.22, 26.03], [3.0, 5.65, 26.06], [1.51, 1.34, 26.03], [3.0, 2.77, 26.06], [0.01, -0.0, 28.09], [1.5, 1.43, 28.07], [0.01, 2.88, 28.09], [1.5, 4.32, 28.07], [0.27, 2.79, 40.57], [1.76, 4.23, 38.57], [0.28, 2.79, 36.53], [1.77, 4.24, 34.51], [0.28, 2.8, 32.47], [1.81, 4.24, 30.46], [0.27, 5.67, 40.57], [1.76, 1.35, 38.57], [0.28, 5.68, 36.53], [1.77, 1.36, 34.51], [0.28, 5.68, 32.47], [1.81, 1.36, 30.46]], "largest_force_eV_per_A": 0.059}, "notes_on_the_results": {"known_limit": "Against measurements of liquid metals on crystals with a gap, this method's works of separation did worse than predicting no change. They are those of ideal, clean faces, and can be many times the measured ones, above all on diamond, SiC and nitrides. Our DFT code often warns that a k-mesh, which is shifted off Γ, lacks the crystal's symmetry. For 107 bulk crystals with that warning, the HSE06 gaps were within 0.1 eV of VASP's. Its effect on the slabs is untested. ", "warnings": ["Alone, the slab of CrN has states deep in its gap, as a face that isn't fully reconstructed does. Its bare levels, the dipole and the work may therefore be far from a real surface's, and so may the line-up where the crystals hardly bond."]}, "run_times": ["structure search with the learned potential PET-MAD and D3 (56 atoms): 64 s on 16 vCPUs (AMD EPYC).", "r²SCAN+rVV10 potentials and edges of a bulk crystal in our DFT code (4 atoms): 5 s on 16 vCPUs (AMD EPYC).", "HSE06 band edges of a bulk crystal in our DFT code (4 atoms): 26 s on 16 vCPUs (Intel Xeon).", "r²SCAN+rVV10 relaxation of a slab in our DFT code, 3 runs (12 to 56 atoms): 30 to 352 s each on 16 vCPUs (Intel Xeon).", "r²SCAN+rVV10 single point of a slab in our DFT code, 3 runs (12 to 56 atoms): 17 to 315 s each on 16 vCPUs (AMD EPYC, Intel Xeon)."]}